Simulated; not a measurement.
{"film": "amorphous In–Ga oxide (In:Ga = 1:1)", "defect": "one Cl in place of an O", "series": "Cl atoms in place of O in amorphous In–Ga oxide (In:Ga = 1:1), from site to site", "method": "Plane-wave PAW DFT in our DFT code, at the one k-point (¼, ¼, ¼) and at the film's own fixed lattice. r²SCAN found the structures, with the middle of a smooth cutoff at 330 eV in the searches and then at 540 eV. HSE06, DD-PBE0 and HISS are single points at those structures, at 510 eV. DD-PBE0 has 1/ε∞ = 0.275 of exact exchange, by the film's calculated ε∞, and HISS is a double range-separated hybrid. An even number of electrons was relaxed without spin, and then tested for a lower magnetic state in r²SCAN, but not in the hybrids. \"HSE06, relaxed\" is no single point, but has each structure converged again in HSE06. At each charge DFT relaxed starting structures about the site. Where a first round of those gave a form of the wanted sort, with an even number of electrons, a learned potential proposed more. The lowest form of that sort was taken, which needn't be the lowest in the cell. Where hops were searched, it then settled, step by step, into any lower minimum that it reaches with its charge kept, either over less than 0.2 eV or, if that minimum is no hop away, by a way no higher than its lowest hop. The film wasn't annealed about it. At +1 it's the ion Cl⁻ at the chosen O's site, or within 2.5 Å of it. At −1, r²SCAN searched for a form that traps two further electrons on metals, of which one lies within 4.2 Å of that site or of the ion. Where there is none, or the level (+1/−1) lies over the conduction edge, it's a shallow donor as far as this search shows, and any such trap is at most metastable. Its starts had the ion at or beside its site, so that form and level are for an ion that has had no time to diffuse away. Parting into a neutral vacancy and a distant ion is often lower, and is estimated apart, where both were calculated. That adds the vacancy's formation energy to that of the added ion that is its cell's lowest in r²SCAN, with no interaction or barrier. Charge 0 wasn't searched, since all three traps of one electron that we tested gave it to the band in a larger cell. A hop moves the defect by over 1.5 Å, or changes which anions are bonded to each other. It keeps its charge all the way, and in r²SCAN has a barrier back of at least 0.15 eV. Ways on which the charge leaves for a band weren't aimed at, and don't count. A move of under 2.5 Å counts only if the ion both loses a metal and gains one. Changing places with an O was hardly searched. A hop may only cross the void that it's in, and leaving that can take several times as much, so the lowest doesn't show how mobile it is. Its hops were aimed at places between the film's atoms. Most leave its own site vacant, though an O may move in. Those by way of a second vacancy, which may be far lower, weren't searched. A hop's barrier is r²SCAN's highest saddle over the start, with no zero-point energy or correction for images. Where it has several, those within 0.1 eV of that one were tested too, and some lower ones, as where its prefactor is large. Its rate adds the waiting time over any of them that lengthens the wait by a quarter or more in some method. An untested one may still be the slowest. A rate is along that one way, and counts no time in any minimum but the start. A hop's end may fall further. A single hop may be undone, so these aren't the activation energies of diffusion. Climbing-image nudged elastic bands (NEBs) ran towards the likeliest neighbouring minima. A saddle was sought at each hump, and any that converged was relaxed down both sides, until saddles, or NEBs with no hump, joined the two ends, or a few rounds had run. The lowest hops found are given, with each sort of end in turn. Rates are from harmonic transition-state theory with quantum modes and no thermal expansion, times Skodje and Truhlar's tunnelling factor for a parabolic barrier. A prefactor is one saddle's rate divided by exp(−barrier/kT), so it includes the zero-point energy, which the barrier leaves out. Every method's rate has r²SCAN's prefactor, in which any other mode within 15 cm⁻¹ of zero counts as 15. The modes are the whole cell's, at the lower cutoff. Structures and charges are r²SCAN's. A way that was still unjoined after a few rounds of NEBs was dropped, unless those put it under every joined hop, in which case more were run. In, Ga and Zn count as bonded to O, F or N within 2.65, 2.35 and 2.5 Å, and to Cl within 0.35 more. Two anions are bonded within 2.1 Å, or 2.3 with Cl. A metal's count of O leaves out an added O₂. Its bond to O is broken or made if it passes that length by 0.15 Å on both sides.", "film's_making": "The film is modelled by 8 cubic, periodic and stoichiometric cells of 180 atoms, with no surface and no hydrogen of their own. A learned potential cooled each from a melt, at 10 K/ps from 1,900 to 700 K, at no pressure. r²SCAN relaxed the cells to zero pressure, though a cube keeps a shear stress of about 1 GPa, and aged them: it put a vacancy (neutral, and +2) or a proton at each O, or a hydride beside each metal atom, relaxed, undid that and relaxed again, and kept any form that was over 0.04 eV lower with no O–O or metal–metal bond. A wider search can still find lower ones. A sputtered or ALD film isn't made so, and its structure may differ.", "known_errors": "At 14 sites of seven such defects in two compositions, r²SCAN's search was repeated with about twice the starts and paths. Two, of F and Cl in an O's place, found lower starts and hadn't ended. Of the others' 14 lowest barriers, eight stayed within 0.05 eV, and six fell, by 3 to 23%, so a lower hop is often missed. Converged again in cells four times as large, in r²SCAN at the lower cutoff, 13 barriers moved by 0.06 eV (root mean square; 4% of their mean), and one of them by about 20%. Another, which moves 26 atoms, didn't converge there. At the same structures, 94 r²SCAN barriers, none of them O₂'s, differed in VASP by 0.05 eV (root mean square; 4% of their mean), and the oxide ion's by 9%. Against the RPA at the same structures, 131 barriers of F, Cl, N₂ and the oxide ion differed by 8% in r²SCAN, 4% in HSE06, 5% in DD-PBE0 and 14% in HISS (root mean squares, over their mean of 1.3 eV). These defects' prefactors weren't tested, and nor was the harmonic approximation.", "lab_check": "We know of no measured barrier or rate that is surely this defect's, so these values are unchecked.", "cell": {"atoms": "In36 Ga36 O108", "side_Å": 13.16, "film's_density_g/cm³": 6.02}, "site": "cell 8, site 73 (In2Ga), an O that was chosen at random, apart from its cell's others", "charges": [{"charge": "+1", "start": {"it_is": "a chloride ion", "its_anions": [{"atom": "Cl", "its_metals_(and_how_many_O_each_has)": "Ga at 2.45 Å (4 O), In at 2.52 Å (4 O), In at 2.70 Å (5 O)", "Bader_charge_e": -0.63}]}, "search": "18 relaxations at neighbouring places, 18 NEBs and 14 saddles, some of which may be the same", "hops": [{"hop": "Cl moves to another place", "its_move_Å": 4.62, "its_metals": {"kept": "none", "lost": "In2Ga", "gained": "Ga2"}, "from_its_site_at_the_start_and_the_end_Å": [0.9, 5.0], "an_O_ends_within_1_Å_of_where_it_was": true, "saddles_on_the_way": 2, "film's_change": {"furthest_move": "Cl by 4.62 Å", "move_over_0.5_Å": "1 Cl, 6 O, 3 In and 2 Ga", "bonds_broken": "5 In–O and 2 Ga–O", "bonds_made": "3 In–O"}, "saddle": {"its_unstable_mode_moves_most": "O", "its_anions": [{"atom": "Cl", "its_metals_(and_how_many_O_each_has)": "Ga at 2.46 Å (4 O), In at 2.49 Å (4 O)", "Bader_charge_e": -0.63}], "moving_O's_metals": "In at 2.17 Å (6 O), Ga at 2.23 Å (5 O), In at 2.34 Å (4 O), In at 2.34 Å (7 O)", "atoms_within_3.5_Å_of_the_moving_O_xyz": "O 0.00 0.00 0.00; In 0.05 0.70 2.06; Ga -0.63 -1.31 -1.69; In -1.71 1.50 -0.54; In 1.96 -1.29 -0.02; Ga 1.68 1.74 -0.08; O -0.07 2.54 0.29; O -2.00 -0.03 -1.85; O 1.50 -1.01 2.11; O 1.16 -1.54 -2.07; O 3.02 0.45 -0.35; O 1.85 1.69 1.77; O -0.96 -2.85 -0.73", "imaginary_wavenumber_cm⁻¹": 77}, "end": {"it_is": "a chloride ion", "its_anions": [{"atom": "Cl", "its_metals_(and_how_many_O_each_has)": "Ga at 2.53 Å (4 O), Ga at 2.62 Å (4 O)", "Bader_charge_e": -0.69}]}, "end_over_the_start_eV": {"r²SCAN": 0.63, "HSE06": 0.55, "DD-PBE0": 0.54, "HISS": 0.43, "HSE06, relaxed": 0.56}, "barrier_eV": {"r²SCAN": 1.73, "HSE06": 1.68, "DD-PBE0": 1.67, "HISS": 1.65, "HSE06, relaxed": 1.67}, "barrier's_range_across_methods": {"eV": 0.08, "percent_of_their_mean": 5}, "zero-point_change_eV": 0.02, "rates": {"100 °C": {"prefactor_THz": 3.5, "log10_of_the_rate_per_second": {"r²SCAN": -10.8, "HSE06": -10.1, "DD-PBE0": -10.0, "HISS": -9.8, "HSE06, relaxed": -10.0}, "range_in_decades": 1.1}, "250 °C": {"prefactor_THz": 4.3, "log10_of_the_rate_per_second": {"r²SCAN": -4.1, "HSE06": -3.5, "DD-PBE0": -3.5, "HISS": -3.3, "HSE06, relaxed": -3.5}, "range_in_decades": 0.7}, "400 °C": {"prefactor_THz": 4.6, "log10_of_the_rate_per_second": {"r²SCAN": -0.3, "HSE06": 0.1, "DD-PBE0": 0.1, "HISS": 0.3, "HSE06, relaxed": 0.1}, "range_in_decades": 0.6}}}], "barriers_of_the_other_hops_that_were_found,_in_r²SCAN_at_the_lower_cutoff_eV": [1.87, 2.4, 3.21, 3.56], "notes": ["r²SCAN's search also met a minimum 0.75 eV under the start, with the defect 3.6 Å away and 3 of the atoms moved by over 0.5 Å."]}], "note_on_the_runs": "A run of rough relaxations has up to four, with the time of all and the steps of the longest.", "run_times": ["rough r²SCAN relaxations of a search, in our DFT code, 5 runs (180 atoms): 688 to 1,584 s each on 4 vCPUs (AMD EPYC, Intel Xeon).", "rough r²SCAN bands, with their saddles and descents, in our DFT code, 18 runs (180 atoms): 523 to 4,512 s each on 4 vCPUs (AMD EPYC, Intel Xeon).", "r²SCAN saddle search and single point, in our DFT code (180 atoms): 471 s on 8 vCPUs (Intel Xeon).", "single points in HSE06, DD-PBE0, HISS, with the search for lower states, in our DFT code, 2 runs (180 atoms): 785 to 1,043 s each on 16 vCPUs (AMD EPYC, Intel Xeon).", "HSE06 saddle search and single point, in our DFT code (180 atoms): 792 s on 16 vCPUs (AMD EPYC).", "r²SCAN relaxation and single point, in our DFT code (180 atoms): 255 s on 8 vCPUs (Intel Xeon).", "HSE06 relaxation and single point, in our DFT code (180 atoms): 435 s on 16 vCPUs (AMD EPYC).", "the whole cell's rough r²SCAN force constants, by finite differences, in our DFT code (180 atoms): 212 s on one H100.", "the whole cell's rough r²SCAN force constants, by finite differences, in our DFT code (180 atoms): 11,200 s on 4 vCPUs (AMD EPYC)."]}